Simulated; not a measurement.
{"material": "Pnma LaRhO₃(110) on P6₃/mmc WSe₂(0001)", "family": "junctions of semiconductors and insulators", "design": {"substrate": "WSe2", "film": "LaRhO3", "fit": 1}, "method": "One abrupt interface between two stoichiometric slabs in vacuum, at 0 K, with the film strained to the substrate. Indices are on the axes of each space group's standard setting. Each crystal was relaxed beforehand in r²SCAN+rVV10 in VASP. The learned potential PET-MAD ranked its faces and endings, and with D3 chose the arrangement, and but for magnetic metals and some other magnets set the film's thinning and inner displacements and each slab's far face, which DFT holds as they are. r²SCAN+rVV10 in our DFT code (PAW, 480 eV, dipole correction) relaxed up to 6 Å on each side of the interface, and the same atoms of each slab alone, for up to three pairs of endings. The values are those of the pair with the highest work of separation less the cost of its two cuts, which is the potential's less what the bare slabs gain in DFT. Band edges are those of the unstrained bulk crystals in HSE06, plus any spin–orbit shift from r²SCAN in VASP, lined up by the atoms' potentials in each slab's middle, and followed to the interface along any field there.", "check_against_measurements": {"summary": "The valence offsets were compared with published measurements on 103 pairs, whatever face was measured, and the conduction offsets on 40, many of them derived from measured gaps. They were 0.91 and 0.93 eV off (root mean square). Half of the valence offsets were within 0.38 eV, but 19 missed by over 1 eV, and the worst by 3.9 eV. Sorted afterwards, those with a face that is said to be made neutral by a partly filled plane, or with a warning of a field, did no better than predicting no change, and those with a gap of over 6 eV were about 1.2 eV off. The work and the dipole are unchecked. About a fifth of the library was added after this comparison: most of its magnets, ordered alloys and semimetals, every crystal of over 24 atoms, and those with Pr, Nd or a noble gas.", "properties": {"valence offset": {"bar": "missed, with a mean error in a change of 0.92 eV, against a bar of 0.35 and 1.76 for predicting no change", "least_change_taken_as_resolved": "0.95 eV"}, "conduction offset": {"bar": "missed, with a mean error in a change of 0.70 eV, against a bar of 0.35 and 1.42 for predicting no change", "least_change_taken_as_resolved": "0.95 eV"}}}, "warnings": ["Nothing tests how far the two crystals would react in time, or whether this interface could be grown. Other faces, endings or oxygen contents can give very different values."], "caution": "Some of these results are doubtful; see the notes after them.", "substrate": {"formula": "WSe2", "space_group": "P6_3/mmc", "lattice_lengths_A": [3.299, 3.299, 13.083], "face": "(0001)", "cells_in_the_ending": 1, "outer_planes_before_relaxing": "Se, W at 1.7 Å", "on_the_relaxed_bare_face": "each element's outermost atom lies at a depth of 0.0 Å for Se and 1.7 Å for W", "hse06_gap_eV": 1.42, "r2scan_rvv10_gap_without_spin_orbit_coupling_eV": 1.12, "spin_orbit_coupling_included": true, "bare_ionisation_energy_eV": 5.12, "bare_electron_affinity_eV": 3.7}, "film": {"formula": "LaRhO3", "space_group": "Pnma", "lattice_lengths_A": [5.721, 7.881, 5.514], "face": "(110)", "cells_in_the_ending": 1, "outer_planes_before_relaxing": "Rh, LaO at 0.8 Å, O₄ at 1.2 Å, LaO at 1.5 Å (the cut goes through a plane of Rh₂, and leaves it partly filled, with Rh)", "on_the_relaxed_bare_face": "each element's outermost atom lies at a depth of 0.0 Å for Rh, 0.2 Å for O and 0.3 Å for La", "note": "The lattice lengths are the unstrained crystal's, and the bare levels the strained film's.", "hse06_gap_eV": 2.15, "r2scan_rvv10_gap_without_spin_orbit_coupling_eV": 0.87, "spin_orbit_coupling_included": true, "bare_ionisation_energy_eV": 4.76, "bare_electron_affinity_eV": 2.61}, "fit": "1 cell of LaRhO₃(110) on 6 of WSe₂(0001), with [001] along [1-100], in 56.6 Å² and 172 atoms; the film is strained by +3.6% and +1.6% in the plane and −3.2% along its normal", "values": {"valence_offset_eV": 0.13, "conduction_offset_eV": 0.86, "work_of_separation_J_per_m2": 0.64, "shortest_distance_across_A": 2.47, "interface_dipole_eV": -0.23, "alignment": "between types I and II, as the two valence edges are nearly level"}, "standard_errors": {}, "definitions": {"valence_offset_eV": "The film's valence edge less the substrate's.", "conduction_offset_eV": "The film's conduction edge less the substrate's.", "work_of_separation_J_per_m2": "The energy to part the interface into two relaxed slabs, with the film still strained.", "shortest_distance_across_A": "The shortest distance between an atom of the substrate and one of the film.", "interface_dipole_eV": "How far joining raises the film's levels against the substrate's, from where a common vacuum level puts them."}, "search": ["the learned potential PET-MAD, with D3's dispersion, relaxed 32 placings, and has a work of separation of 0.84 J/m² for this one", "WSe₂ ends, before relaxing and in one cell of its face, in Se, W at 1.7 Å", "LaRhO₃ ends, before relaxing and in one cell of its face, in Rh, LaO at 0.8 Å, O₄ at 1.2 Å, LaO at 1.5 Å (the cut goes through a plane of Rh₂, and leaves it partly filled, with Rh)"], "other_endings": [], "bonding": "shortest distance across 2.47 Å (Rh–Se, the film's atom first); contacts within 1.17 times their covalent radii and 0.7 Å of both atoms' shortest: Rh–Se 5.3 per nm² at 2.47–2.51 Å, La–Se 5.3 per nm² at 3.31–3.49 Å", "structure": {"cell_A": [[0.0, 5.715, 0.0], [-9.898, 0.0, 0.0], [0.0, 0.0, 60.48]], "symbols": "Se W Se Se W Se Se W Se Se W Se Se W Se Se W Se Se W Se Se W Se Se W Se Se W Se Se W Se Se W Se Se W Se Se W Se Se W Se Se W Se Se W Se Se W Se Se W Se Se W Se Se W Se Se W Se Se W Se Se W Se Rh O La O O O O La O Rh Rh O La O O O O La O Rh Rh O La O O O O La O Rh Rh O La O O O O La O Rh Rh O La O O O O La O Rh Rh O La O O O O La O Rh Rh O La O O O O La O Rh Rh O La O O O O La O Rh Rh O La O O O O La O Rh Rh O La O O O O La O Rh", "substrate_atoms": 72, "positions_from_the_learned_potential_A": [[-4.94, 0.95, 7.05], [-6.59, 1.9, 8.71], [-4.95, 0.95, 10.38], [-6.6, 1.9, 13.69], [-4.95, 0.95, 15.36], [-6.6, 1.9, 17.02], [-4.95, 0.95, 20.23], [-6.6, 1.9, 21.9], [-4.95, 0.95, 23.57], [-4.92, 2.89, 26.8], [-3.26, 1.89, 28.42], [-4.85, 2.89, 30.13], [-6.59, 3.8, 7.05], [-8.24, 4.76, 8.71], [-6.59, 3.8, 10.38], [-8.25, 4.76, 13.69], [-6.6, 3.81, 15.36], [-8.25, 4.76, 17.02], [-6.6, 3.81, 20.23], [-8.25, 4.76, 21.9], [-6.6, 3.81, 23.57], [-6.55, 0.03, 26.78], [-4.92, 4.81, 28.46], [-6.57, 5.71, 30.16], [-1.64, 0.95, 7.05], [-3.3, 1.9, 8.71], [-1.65, 0.95, 10.38], [-3.3, 1.9, 13.69], [-1.65, 0.95, 15.36], [-3.3, 1.9, 17.02], [-1.65, 0.95, 20.23], [-3.3, 1.9, 21.9], [-1.65, 0.95, 23.57], [-1.61, 2.86, 26.78], [-9.86, 1.9, 28.44], [-1.61, 2.86, 30.08], [-3.29, 3.8, 7.05], [-4.95, 4.76, 8.71], [-3.3, 3.8, 10.38], [-4.95, 4.76, 13.69], [-3.3, 3.81, 15.36], [-4.95, 4.76, 17.02], [-3.3, 3.81, 20.23], [-4.95, 4.76, 21.9], [-3.3, 3.81, 23.57], [-3.28, 0.0, 26.77], [-1.62, 4.78, 28.43], [-3.25, 0.01, 30.12], [-8.24, 0.95, 7.05], [-9.89, 1.9, 8.71], [-8.24, 0.95, 10.38], [-9.9, 1.9, 13.69], [-8.25, 0.95, 15.36], [-9.9, 1.9, 17.02], [-8.25, 0.95, 20.23], [-9.9, 1.9, 21.9], [-8.25, 0.95, 23.57], [-8.2, 2.88, 26.8], [-6.55, 1.92, 28.45], [-8.24, 2.9, 30.12], [-9.89, 3.8, 7.05], [-1.65, 4.76, 8.71], [-9.89, 3.8, 10.38], [-1.65, 4.76, 13.69], [-0.0, 3.81, 15.36], [-1.65, 4.76, 17.02], [-0.0, 3.81, 20.23], [-1.65, 4.76, 21.9], [-0.0, 3.81, 23.57], [-9.85, 0.01, 26.77], [-8.2, 4.81, 28.44], [-9.88, 0.01, 30.09], [-4.66, 5.0, 53.41], [-5.84, 0.66, 53.43], [-8.29, 4.72, 53.01], [-2.78, 5.19, 53.25], [-0.2, 0.34, 52.87], [-0.78, 3.19, 52.83], [-7.84, 2.52, 52.82], [-2.71, 1.96, 52.68], [-4.86, 3.25, 52.62], [-6.2, 1.88, 51.89], [-1.36, 4.81, 51.86], [-7.32, 0.24, 51.22], [-9.35, 1.88, 51.07], [-4.43, 1.24, 50.91], [-1.67, 0.84, 50.73], [-2.63, 3.61, 50.69], [-9.54, 4.29, 50.74], [-4.76, 4.64, 50.46], [-6.8, 3.13, 50.3], [-7.9, 4.79, 49.61], [-2.98, 1.89, 49.6], [-8.95, 0.74, 48.95], [-1.14, 4.82, 48.74], [-6.22, 5.34, 48.57], [-3.3, 0.18, 48.48], [-4.31, 3.05, 48.5], [-1.39, 2.48, 48.4], [-6.47, 1.97, 48.25], [-8.6, 3.6, 48.05], [-9.6, 1.91, 47.37], [-4.66, 4.77, 47.37], [-0.72, 0.22, 46.69], [-2.85, 1.85, 46.49], [-7.92, 1.34, 46.34], [-5.0, 0.77, 46.23], [-6.01, 3.63, 46.26], [-3.09, 4.19, 46.17], [-8.17, 4.71, 46.0], [-0.41, 3.08, 45.81], [-1.41, 4.77, 45.13], [-6.36, 1.91, 45.13], [-2.41, 0.74, 44.45], [-4.56, 4.82, 44.25], [-9.63, 5.34, 44.09], [-6.72, 0.18, 44.0], [-7.72, 3.05, 44.02], [-4.81, 2.48, 43.92], [-9.89, 1.97, 43.76], [-2.11, 3.6, 43.57], [-3.12, 1.91, 42.89], [-8.07, 4.77, 42.89], [-4.13, 0.22, 42.21], [-6.26, 1.85, 42.01], [-1.44, 1.34, 41.85], [-8.42, 0.77, 41.75], [-9.42, 3.63, 41.77], [-6.51, 4.19, 41.68], [-1.68, 4.71, 41.52], [-3.82, 3.08, 41.33], [-4.83, 4.77, 40.65], [-9.78, 1.91, 40.65], [-5.83, 0.74, 39.96], [-7.97, 4.82, 39.77], [-3.15, 5.34, 39.61], [-0.24, 0.18, 39.52], [-1.24, 3.05, 39.54], [-8.22, 2.48, 39.43], [-3.4, 1.97, 39.28], [-5.53, 3.6, 39.09], [-6.54, 1.91, 38.4], [-1.59, 4.77, 38.41], [-7.55, 0.22, 37.72], [-9.68, 1.85, 37.53], [-4.85, 1.34, 37.37], [-1.94, 0.77, 37.27], [-2.94, 3.63, 37.29], [-0.06, 4.16, 37.19], [-5.06, 4.71, 37.02], [-7.13, 3.1, 36.9], [-8.22, 4.72, 36.25], [-3.25, 1.91, 36.19], [-9.33, 0.52, 35.49], [-1.57, 4.8, 35.0], [-6.59, 5.3, 35.14], [-3.63, 0.23, 35.05], [-4.56, 3.12, 35.08], [-1.64, 2.41, 35.05], [-6.62, 1.94, 34.86], [-8.66, 3.43, 34.8], [-9.8, 1.91, 34.02], [-4.94, 4.79, 33.87], [-0.93, 0.49, 33.15], [-2.97, 1.98, 33.04], [-8.09, 1.35, 32.97], [-5.2, 0.95, 32.94], [-6.37, 3.64, 32.91], [-3.29, 4.25, 32.98], [-8.54, 4.75, 32.93], [-0.54, 3.36, 32.85], [-6.53, 1.96, 31.7]], "relaxed_positions_A": [[-4.94, 0.95, 7.05], [-6.59, 1.9, 8.71], [-4.95, 0.95, 10.38], [-6.6, 1.9, 13.69], [-4.95, 0.95, 15.36], [-6.6, 1.9, 17.02], [-4.95, 0.95, 20.23], [-6.6, 1.9, 21.9], [-4.95, 0.95, 23.57], [-4.93, 2.88, 26.86], [-3.25, 1.89, 28.47], [-4.84, 2.89, 30.19], [-6.59, 3.8, 7.05], [-8.24, 4.76, 8.71], [-6.59, 3.8, 10.38], [-8.25, 4.76, 13.69], [-6.6, 3.81, 15.36], [-8.25, 4.76, 17.02], [-6.6, 3.81, 20.23], [-8.25, 4.76, 21.9], [-6.6, 3.81, 23.57], [-6.55, 0.04, 26.85], [-4.9, 4.8, 28.52], [-6.57, 5.68, 30.21], [-1.64, 0.95, 7.05], [-3.3, 1.9, 8.71], [-1.65, 0.95, 10.38], [-3.3, 1.9, 13.69], [-1.65, 0.95, 15.36], [-3.3, 1.9, 17.02], [-1.65, 0.95, 20.23], [-3.3, 1.9, 21.9], [-1.65, 0.95, 23.57], [-1.61, 2.87, 26.81], [-9.87, 1.91, 28.48], [-1.61, 2.87, 30.14], [-3.29, 3.8, 7.05], [-4.95, 4.76, 8.71], [-3.3, 3.8, 10.38], [-4.95, 4.76, 13.69], [-3.3, 3.81, 15.36], [-4.95, 4.76, 17.02], [-3.3, 3.81, 20.23], [-4.95, 4.76, 21.9], [-3.3, 3.81, 23.57], [-3.27, 0.0, 26.81], [-1.63, 4.78, 28.49], [-3.24, 0.01, 30.18], [-8.24, 0.95, 7.05], [-9.89, 1.9, 8.71], [-8.24, 0.95, 10.38], [-9.9, 1.9, 13.69], [-8.25, 0.95, 15.36], [-9.9, 1.9, 17.02], [-8.25, 0.95, 20.23], [-9.9, 1.9, 21.9], [-8.25, 0.95, 23.57], [-8.2, 2.87, 26.86], [-6.56, 1.92, 28.53], [-8.27, 2.91, 30.18], [-9.89, 3.8, 7.05], [-1.65, 4.76, 8.71], [-9.89, 3.8, 10.38], [-1.65, 4.76, 13.69], [0.0, 3.81, 15.36], [-1.65, 4.76, 17.02], [0.0, 3.81, 20.23], [-1.65, 4.76, 21.9], [0.0, 3.81, 23.57], [-9.87, 0.02, 26.81], [-8.22, 4.8, 28.49], [-9.89, 0.03, 30.15], [-4.64, 5.0, 53.42], [-5.83, 0.67, 53.45], [-8.27, 4.73, 53.03], [-2.77, 5.2, 53.26], [-0.19, 0.35, 52.89], [-0.77, 3.2, 52.85], [-7.83, 2.52, 52.83], [-2.7, 1.96, 52.69], [-4.85, 3.25, 52.64], [-6.18, 1.88, 51.9], [-1.34, 4.81, 51.88], [-7.31, 0.24, 51.23], [-9.34, 1.88, 51.08], [-4.41, 1.25, 50.92], [-1.66, 0.84, 50.74], [-2.62, 3.61, 50.71], [-9.53, 4.3, 50.76], [-4.74, 4.65, 50.47], [-6.79, 3.14, 50.31], [-7.89, 4.79, 49.62], [-2.96, 1.9, 49.62], [-8.94, 0.75, 48.96], [-1.13, 4.82, 48.75], [-6.2, 5.35, 48.59], [-3.29, 0.19, 48.5], [-4.29, 3.05, 48.52], [-1.38, 2.48, 48.42], [-6.46, 1.97, 48.26], [-8.58, 3.61, 48.07], [-9.59, 1.91, 47.39], [-4.64, 4.77, 47.39], [-0.7, 0.22, 46.71], [-2.83, 1.86, 46.51], [-7.91, 1.34, 46.35], [-4.99, 0.78, 46.25], [-5.99, 3.64, 46.27], [-3.08, 4.2, 46.18], [-8.15, 4.72, 46.02], [-0.4, 3.08, 45.83], [-1.4, 4.77, 45.15], [-6.35, 1.91, 45.14], [-2.4, 0.75, 44.46], [-4.55, 4.82, 44.27], [-9.62, 5.35, 44.11], [-6.71, 0.19, 44.02], [-7.71, 3.05, 44.04], [-4.79, 2.48, 43.93], [-9.87, 1.97, 43.78], [-2.1, 3.61, 43.58], [-3.11, 1.91, 42.9], [-8.06, 4.77, 42.9], [-4.12, 0.22, 42.22], [-6.25, 1.86, 42.03], [-1.42, 1.34, 41.87], [-8.4, 0.78, 41.77], [-9.41, 3.64, 41.79], [-6.5, 4.2, 41.7], [-1.67, 4.72, 41.54], [-3.81, 3.08, 41.35], [-4.82, 4.77, 40.66], [-9.76, 1.91, 40.66], [-5.82, 0.75, 39.98], [-7.96, 4.82, 39.79], [-3.14, 5.35, 39.63], [-0.22, 0.19, 39.54], [-1.23, 3.05, 39.56], [-8.21, 2.48, 39.45], [-3.39, 1.97, 39.3], [-5.52, 3.61, 39.1], [-6.52, 1.91, 38.42], [-1.58, 4.77, 38.42], [-7.54, 0.22, 37.74], [-9.66, 1.86, 37.55], [-4.84, 1.34, 37.39], [-1.92, 0.78, 37.28], [-2.93, 3.64, 37.31], [-0.06, 4.17, 37.19], [-5.05, 4.72, 37.06], [-7.11, 3.13, 36.93], [-8.21, 4.73, 36.27], [-3.24, 1.91, 36.2], [-9.33, 0.5, 35.47], [-1.55, 4.81, 35.1], [-6.57, 5.3, 35.16], [-3.64, 0.22, 35.05], [-4.53, 3.11, 35.07], [-1.65, 2.41, 35.04], [-6.59, 1.94, 34.91], [-8.68, 3.41, 34.85], [-9.81, 1.92, 34.02], [-4.95, 4.77, 33.86], [-0.94, 0.48, 33.15], [-2.97, 1.94, 33.08], [-8.09, 1.36, 33.03], [-5.21, 0.91, 32.94], [-6.35, 3.64, 32.95], [-3.34, 4.26, 32.89], [-8.54, 4.77, 33.01], [-0.54, 3.34, 32.86], [-6.54, 1.95, 31.71]], "largest_force_eV_per_A": 0.069}, "notes_on_the_results": {"warnings": ["LaRhO₃'s bare levels, and so the dipole, are those of its partly filled plane, and may be far from a real surface's. So may the line-up, where the crystals hardly bond.", "The joined cell has rearranged, moving an atom of Se in WSe₂ by 2.0 Å, and another search could end elsewhere.", "Alone, the slab of WSe₂ has rearranged, moving an atom of W by 1.9 Å, much as in the joined cell. Its bare levels are that slab's, and the work is measured against it."]}, "run_times": ["structure search with the learned potential PET-MAD and D3 (172 atoms): 384 s on 16 vCPUs (AMD EPYC).", "r²SCAN+rVV10 potentials and edges of a bulk crystal in our DFT code, 2 runs (6 to 20 atoms): 6 s each on 16 vCPUs (AMD EPYC).", "HSE06 band edges of a bulk crystal in our DFT code (6 atoms): 15 s on 16 vCPUs (AMD EPYC).", "HSE06 band edges of a bulk crystal in our DFT code (20 atoms): 7 s on 60 vCPUs (AMD EPYC).", "r²SCAN+rVV10 relaxation of a slab in our DFT code, 3 runs (72 to 172 atoms): 134 to 1,356 s each on 16 vCPUs (AMD EPYC).", "r²SCAN+rVV10 single point of a slab in our DFT code, 3 runs (72 to 172 atoms): 54 to 485 s each on 16 vCPUs (AMD EPYC)."]}